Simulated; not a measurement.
{"formula": "Lu5Ru2O12", "space_group": "C2/m", "property": "altermagnetism and spin splitting", "method": {"name": "r²SCAN", "program": "dft", "known_error": "Its classing of a given order agreed with a second analysis for all 137 antiferromagnets in our tests, so it is as sure as the calculated order and structure."}, "notes": ["The remaining notes are on the crystal's structure and ground state.", "r²SCAN can choose the wrong magnetic order, or give one to a crystal that really has none."], "caution": "The crystal's structure or ground state is in some doubt; see the notes after the results.", "values": {"is_altermagnet": false, "largest_spin_moment_within_a_sphere_μB": 0.8}, "structure": {"cell": {"a": 12.175, "b": 5.56, "c": 7.276, "beta": 107.69}, "sites": [["Lu", "2a", 0, 0, 0], ["Lu", "4i", 0.3015, 0, 0.1411], ["Lu", "4i", 0.3128, 0, 0.6732], ["Ru", "4h", 0, 0.2207, 0.5], ["O", "4i", 0.0018, 0, 0.2952], ["O", "4i", 0.4988, 0, 0.3203], ["O", "8j", 0.1524, 0.252, 0.072], ["O", "8j", 0.1669, 0.2515, 0.5865]], "relaxed_in": "r²SCAN", "starting_structure": "a guess, made by putting other elements into another crystal's structure, and relaxing or resizing it with learned potentials"}, "ground_state": {"method": "r²SCAN", "program": "dft", "energy_above_hull_meV_per_atom": 0, "magnetic_order": "antiferromagnetic"}, "notes_on_the_results": {"notes": ["In the calculated order, spins are parallel out to 2.45 Å, and opposed in all of the Ru–Ru pairs at 3.11 Å. The real crystal's pattern can be another.", "It isn't an altermagnet, since a translation takes one spin's atoms to the other's, which makes the two spins' bands the same at every k-point. None of the orders that were searched is one.", "The remaining notes are on the crystal's structure and ground state.", "Without a U, the gap in r²SCAN of a compound with moments on an open d shell can be several times too narrow.", "The ground state leaves out spin–orbit coupling, which is strong on Ru, and can change or remove the moments, and with them the order and any gap."]}}